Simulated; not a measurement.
{"formula": "La10Au3As8O10", "space_group": "I4/m", "property": "plasma frequency and Fermi velocity", "method": {"name": "r²SCAN", "program": "The DFT code and BoltzTraP2 26.3.1", "known_error": "In our tests on 28 metals, its plasma frequencies missed the measured ones by 13% in the median and were mostly too high, most of all in the magnets Fe and FeSn, at 1.7 and 2.6 times the measured."}, "notes": ["BoltzTraP2 interpolated the bands from 944 irreducible k-points. The sums over the Fermi surface are at 300 K, without spin–orbit coupling. The plasma frequency is Drude's, unscreened. All electrons are taken to have one mean free path λ, which isn't calculated. Correlations that make electrons heavier are left out."], "caution": "Some of these results are doubtful; see the notes after them.", "values": {"plasma_frequency_eV": 2.63, "rms_fermi_velocity_1e5_m_per_s": 10.1, "resistivity_times_mean_free_path_1e-16_ohm_m2": 72.2, "lowest_plasma_frequency_eV": 0.11, "highest_plasma_frequency_eV": 3.22, "resistivity_times_mean_free_path_along_best_axis_1e-16_ohm_m2": 48.1, "resistivity_times_mean_free_path_along_worst_axis_1e-16_ohm_m2": null}, "structure": {"cell": {"a": 9.33, "c": 15.075}, "sites": [["La", "4e", 0, 0, 0.3413], ["La", "16i", 0.0984, 0.2938, 0.1744], ["Au", "2a", 0, 0, 0], ["Au", "4c", 0, 0.5, 0], ["As", "8h", 0.1292, 0.7534, 0], ["As", "8h", 0.2602, 0.4024, 0], ["O", "4d", 0, 0.5, 0.25], ["O", "16i", 0.101, 0.8032, 0.2554]], "relaxed_in": "r²SCAN", "starting_structure": "a guess, made by putting other elements into another crystal's structure, and relaxing or resizing it with learned potentials"}, "ground_state": {"method": "r²SCAN", "program": "dft", "energy_above_hull_meV_per_atom": 0, "magnetic_order": "none"}, "notes_on_the_results": {"notes": ["The plasma frequency is 3.22 eV in the ab plane and 0.11 along c, with a root mean square of 2.63. On their own k-mesh, these sums have 0.055 states per eV and atom at the Fermi level.", "The resistivity times λ is 48.1 × 10⁻¹⁶ Ω m² in the ab plane and 43000 along c, with a harmonic mean of 72.2. A product of over 999 isn't given as a value, since it is only rough, and the k-mesh's noise can make it far too low.", "A plasma frequency under 0.2 eV may be mostly the k-mesh's noise."]}, "run_times": {"this_property": ["r²SCAN single point with band energies, 9 runs (31 atoms, 75 k-points): from 24 s (bands at 21 k-points) to 3.1 min (bands at 944 k-points) on 16 vCPUs (AMD EPYC), summing to 15 min.", "BoltzTraP2, band interpolation and Boltzmann transport, 5 runs (31 atoms, 3 bands): from 3 s (21 irreducible k-points) to 6 s (944 irreducible k-points) on 4 vCPUs (AMD EPYC), summing to 18 s.", "Together these used 4.1 vCPU-hours."]}}